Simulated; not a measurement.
{"formula": "P2Se3", "space_group": "P2_1/c", "property": "effective masses", "method": {"name": "r²SCAN+rVV10 without spin–orbit coupling or phonons, as the bare bands' conductivity masses, averaged over each edge's carriers at 300 K", "program": "The DFT code and BoltzTraP2 26.3.1", "known_error": "In our tests against HSE06 with spin–orbit coupling, r²SCAN's mean masses were 8% off for the electrons of 12 semiconductors and 13% off for the holes of nine, which were mostly too light."}, "notes": ["A carrier's mass is the harmonic mean over directions.", "The distance to the next band is the least at one k-point, among the states within 0.1 eV of the edge.", "Coordinates of k are in the reciprocal axes of the conventional cell.", "The remaining notes are on the crystal's structure and ground state.", "The gap in r²SCAN+rVV10 is typically 20 to 30% too narrow, by our tests."], "values": {"electron_mass_mₑ": 1.3, "electron_masses_by_direction_mₑ": {"along b": 1.1, "at 34° from [101]": 1.2, "at 18° from [10−1]": 2.0}, "electron_mass_within_layers_mₑ": 1.5, "electron_density_of_states_mass_mₑ": 3.1, "effective_density_of_conduction_states_at_300_K_per_cm3": 1.4e+20, "conduction_bottom_at": "near k = (0.09, 0.28, −0.34)", "distance_to_the_next_conduction_band_eV": 0.0, "hole_mass_mₑ": 1.6, "hole_masses_by_direction_mₑ": {"at 7° from c": 0.79, "along b": 2.9, "at 7° from the normal to the bc plane": 4.2}, "hole_mass_within_layers_mₑ": 1.3, "hole_density_of_states_mass_mₑ": 3.4, "effective_density_of_valence_states_at_300_K_per_cm3": 1.6e+20, "valence_top_at": "near k = (0.4, 0.04, 0.05)", "distance_to_the_next_valence_band_eV": 0.0}, "structure": {"cell": {"a": 4.422, "b": 9.961, "c": 12.255, "beta": 110.57}, "sites": [["P", "4e", 0.0948, 0.1793, 0.4884], ["P", "4e", 0.3672, 0.2015, 0.7689], ["Se", "4e", 0.1653, 0.6272, 0.5941], ["Se", "4e", 0.2782, 0.0997, 0.3477], ["Se", "4e", 0.5197, 0.2065, 0.1239]], "relaxed_in": "r²SCAN+rVV10", "starting_structure": "a guess, made by putting other elements into another crystal's structure, and relaxing or resizing it with learned potentials"}, "ground_state": {"method": "r²SCAN+rVV10", "program": "dft", "energy_above_hull_meV_per_atom": 0, "magnetic_order": "none"}, "notes_on_the_results": {"notes": ["The remaining notes are on the crystal's structure and ground state.", "Only estimates put some other structures of this formula higher, so one may still be lower. They rest on stored DFT results in the DFT code's r²SCAN and the DFT code's r²SCAN+rVV10, shifted by a fit to the scale of the DFT code's r²SCAN+rVV10. Only the shift depends on structures that a learned potential relaxed."]}, "run_times": {"this_property": ["r²SCAN+rVV10 single point with band energies, 6 runs (20 atoms, 20 k-points): from 13 s (bands at 40 k-points) to 89 s (bands at 320 k-points) on 16 vCPUs, summing to 4.4 min.", "r²SCAN+rVV10 single point with band energies (20 atoms, 20 k-points, bands at 2 k-points): 16 s on 4 vCPUs (AMD EPYC).", "BoltzTraP2, band interpolation and Boltzmann transport (20 atoms, 9 bands, 766 irreducible k-points): 27 s on 4 vCPUs (Intel Xeon).", "Together these used 74 vCPU-minutes."]}}